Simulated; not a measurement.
{"property": "migration barrier, by several methods", "host": "Ge", "host_structure": "diamond-cubic", "defect": "interstitial As", "charge": 1, "unpaired_electrons": 0, "definition": "The highest point of the lowest path that was found on which the guest can travel without end in at least one direction, counted from the defect's lowest form (a form is a relaxed local minimum), at a fixed charge and spin. As for diffusion in equilibrium, the path needn't pass through that form, though a guest that starts there has to get out of it first. The guest may take a host atom's site while that atom stays beside it (within 3.3 Å for the lowest form, unless the path has a lower one, and about 4.7 Å on the way, or 0.3 Å more in the larger cell). It leaves out the energy to form the defect, and any trapping at others. That path is r²SCAN's, for travel in all three dimensions. A rough first look in r²SCAN tried the charges +3, +1, 0 and −1. This one was taken as the lowest of those over part of the gap. It needn't be the stable one at a given Fermi level.", "in_every_method": "The structures are r²SCAN's, in fixed supercells on the host's r²SCAN lattice, and the other methods' values are at those. A method shares the doubts of those that it builds on. There is no zero-point, thermal or spin–orbit term, and the two functionals have no added dispersion term. The values are for supercells with no spin polarisation, and a state with opposite moments on two parts of the defect can be lower. A charged cell has a uniform background, and no correction, which would nearly cancel in a barrier.", "check_against_measurements": "The measured barriers were of guests and vacancies, mostly in silicon, all under 2.1 eV, and none of a halogen. RPA+ and CCSD(T) came no nearer than r²SCAN. The search can miss a lower form or path, which no later method would mend, and a measured barrier can include trapping or be along a harder direction.", "methods": [{"method": "r²SCAN", "program": "dft", "how": "Plane-wave PAW DFT, on the host's r²SCAN lattice, with the supercell fixed and all atoms free. Forms were relaxed from many starts and joined by climbing-image elastic bands, in r²SCAN at 420 eV, in 64 sites with 2×2×2 k-points. The search then went on from its low forms and hops in 216 sites with one mean-value k-point. In all it took 110 relaxations and 63 bands in r²SCAN. r²SCAN's barrier is from single points on the deciding structures, at 520 eV with 2×2×2 k-points. Those runs were made earlier, and aren't among the times below.", "known_error": "It missed 20 measured barriers in covalent semiconductors by 0.11 eV on average (at worst 0.75 too low).", "barrier_eV": 0.2}, {"method": "HSE06", "program": "dft", "how": "r²SCAN's value, plus the change from r²SCAN to HSE06 in self-consistent single points, in 64 sites at 520 eV with 2×2×2 k-points.", "known_error": "It missed 20 measured barriers in covalent semiconductors by 0.14 eV on average (at worst 0.76 too low).", "barrier_eV": 0.19}, {"method": "RPA+ on r²SCAN's orbitals", "program": "dft", "how": "r²SCAN's value, plus the change from r²SCAN to exact exchange with random-phase correlation and a local short-range correction, evaluated once on r²SCAN's orbitals. That is for the whole cell of 64 sites at 500 eV, without the cores' correlation, at the one k-point (½, ½, 0).", "known_error": "It missed 19 measured barriers in covalent semiconductors by 0.11 eV on average (at worst 0.78 too low). Another k-point moved its change by up to 0.24 eV in a test with a small gap, and by 0.03 or less in four others.", "barrier_eV": 0.18, "each_run_with_its_scf": ["37.7 minutes on 32 vCPUs, with 26 GiB", "37.8 minutes on 32 vCPUs, with 26 GiB"]}, {"method": "RPA+ on HSE06's orbitals", "program": "dft", "how": "HSE06's value, plus the change from HSE06 to exact exchange with random-phase correlation and a local short-range correction, evaluated once on HSE06's orbitals. That is for the whole cell of 64 sites at 500 eV, without the cores' correlation, at the one k-point (½, ½, 0).", "known_error": "It missed 20 measured barriers in covalent semiconductors by 0.11 eV on average (at worst 0.77 too low). Other k-points moved its change by up to 0.05 eV in five hops in Si and Ge.", "doubts": ["Some of these results are doubtful; see the notes after them."], "barrier_eV": 0.19, "each_run_with_its_scf": ["41.5 minutes on 32 vCPUs, with 33 GiB", "49.5 minutes on 32 vCPUs, with 33 GiB"], "notes_on_the_results": {"doubts": ["The program warned of gap_may_close, as given below."]}}, {"method": "CCSD(T) embedded in RPA+", "program": "dft", "how": "The value in RPA+ on HSE06's orbitals, plus the change when coupled cluster with singles, doubles and perturbative triples replaces it for 96 electrons on and around 1 As and 5 Ge, in the same cell and at the same k-point. It keeps about 8 to 11 virtual natural orbitals for each occupied one, with an MP2 correction for more. The rest of the crystal stays in RPA+.", "known_error": "It missed 20 measured barriers in covalent semiconductors by 0.11 eV on average (at worst 0.73 too low). A larger region or more virtual orbitals moved it by up to 0.03 eV in five simple closed-shell hops.", "doubts": ["Some of these results are doubtful; see the notes after them."], "barrier_eV": 0.18, "each_run_with_its_scf_and_rpa": ["192.7 minutes on 60 vCPUs, with 73 GiB", "190.8 minutes on 60 vCPUs, with 71 GiB"], "notes_on_the_results": {"doubts": ["The program warned of gap_may_close, as given below."]}}], "warnings_in_those_runs": {"gap_may_close": "In an SCF for embedding: The band gap may be spurious or overestimated because this calculation uses exact exchange with too few k-points.", "correlation_precision": "With these settings, the correlated method runs partly below double precision."}, "structures": {"about": "r²SCAN's places in the smaller cell, in Å, of the atoms near the change, at the minimum and then at the saddle, where like atoms are paired by nearness. The saddle needn't lie beside the minimum, so the arrows needn't show a single hop, and an atom's periodic image may be nearer to the guest than the place that is shown. A star marks CCSD(T)'s region.", "unit_cell_ang": [[5.675, 0.0, 0.0], [0.0, 5.675, 0.0], [0.0, 0.0, 5.675]], "supercell_ang": [[0.0, -11.35, 0.0], [-11.35, 0.0, 0.0], [0.0, 0.0, -11.35]], "atoms": ["As* 0.00 0.00 0.00 → 0.19 0.11 -0.18", "Ge* -0.59 0.58 -2.14 → -1.20 0.12 -2.06", "Ge* -2.19 2.18 -2.84 → -2.20 2.17 -2.79", "Ge* 0.95 -0.96 -3.08 → 0.82 -1.05 -2.94", "Ge* 0.89 2.21 0.43 → 0.95 2.27 0.45", "Ge* -2.21 -0.89 0.43 → -2.13 -0.87 0.31", "Ge 2.33 0.66 1.72 → 2.35 0.70 1.73", "Ge -0.67 -2.34 1.71 → -0.60 -2.28 1.66", "Ge -3.51 0.60 -4.16 → -3.54 0.67 -4.18", "Ge 0.81 -0.81 3.02 → 0.82 -0.78 3.02", "Ge 2.15 -2.16 -1.27 → 2.21 -2.21 -1.24"]}, "run_times": ["r²SCAN single point, in the DFT code, 2 runs (65 atoms): 26 to 28 s each on 16 vCPUs (AMD EPYC).", "HSE06 single point, in the DFT code, 2 runs (65 atoms): 172 to 215 s each on 16 vCPUs (AMD EPYC).", "RPA+ single point on r²SCAN's orbitals, in the DFT code, 2 runs (65 atoms): 2,262 to 2,270 s each on 32 vCPUs (AMD EPYC).", "RPA+ single point on HSE06's orbitals, in the DFT code, 2 runs (65 atoms): 2,490 to 2,975 s each on 32 vCPUs (AMD EPYC).", "CCSD(T) within RPA+ single point on HSE06's orbitals, in the DFT code, 2 runs (65 atoms): 11,452 to 11,564 s each on 60 vCPUs (Intel Xeon)."]}